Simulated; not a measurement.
{"formula": "Cs4PdGe2O7", "space_group": "P-1", "property": "orbital make-up of the electronic states", "method": {"name": "r²SCAN, with Löwdin's projections of the states", "program": "our DFT code", "known_error": "In our tests on 61 crystals, our DFT code and VASP agreed within 0.05 eV on a centre and 1 point on a share nine times in ten, but another choice of orbitals often changes a share by 10 to 60% of itself, and typically moves a centre by 0.1 eV, or by 0.3 for an early metal's d and 0.7 for a metal's p."}, "notes": ["Our DFT code projects the states on free atoms' orbitals, made orthogonal by Löwdin's method, and our own script averages over energy, so counts and shares are approximate.", "A shell's centre is the mean energy of the middle 80% of its filled states, over all its element's atoms, and its marks are the means around their 10% and 90% points. Its count includes its share of the bonds, so a formally empty shell has one too.", "What a shell has below the lowest energy that is counted, as in the 2s bands of N, O and F, is left out, so its count can be short.", "Energies are from the valence-band top, and states are counted down to −12 eV, or −17 for Cs 5p and Ge 4s. A shell may have gaps between its marks, so its centre is a mean and needn't be a level. Weight in a distant band can pull a mark far out, and the centre too.", "The shares of the highest filled and the lowest empty state are means over any states that are degenerate with them. Those within 0.3 eV can differ, since a flatter band nearby can outweigh that state.", "The rest of the states lies in shells that aren't named, such as most elements' outer s, or in no orbital, as between the atoms. Most metals' empty p shells aren't projected on, so their neighbours' counts and shares take in part of that weight.", "The empty d shell of Cs isn't projected on, so the other atoms' shares take in part of that weight.", "These states are calculated without spin–orbit coupling, which would split Cs 5p.", "The remaining notes are on the crystal's structure and ground state.", "In our tests on compounds of Rh, Ir, Pd, Pt or Au with oxygen or a halogen, the gap in r²SCAN was typically 30 to 50% narrower than HSE06's, which may itself be too wide."], "values": {"filled_shells": {"Cs 5p": {"electrons_per_atom": 5.9, "centre_eV": -7.72, "lower_mark_eV": -8.1, "upper_mark_eV": -6.9}, "Pd 4d": {"electrons_per_atom": 8.6, "centre_eV": -1.56, "lower_mark_eV": -4.7, "upper_mark_eV": -0.1}, "Ge 4s": {"electrons_per_atom": 0.5, "centre_eV": -7.2, "lower_mark_eV": -8.7, "upper_mark_eV": -4.0}, "Ge 4p": {"electrons_per_atom": 1.0, "centre_eV": -4.41, "lower_mark_eV": -7.6, "upper_mark_eV": -2.1}, "O 2p": {"electrons_per_atom": 5.1, "centre_eV": -2.66, "lower_mark_eV": -5.8, "upper_mark_eV": -1.0}}, "shares_within_0.3_eV_of_the_valence_band_top_percent": {"Pd 4d": 55, "O 2p": 43, "Ge 4p": 1, "the rest": 2}, "shares_within_0.3_eV_of_the_conduction_band_bottom_percent": {"Pd 4d": 49, "O 2p": 39, "Ge 4p": 3, "the rest": 9}, "shares_of_the_highest_filled_state_percent": {"Pd 4d": 53, "O 2p": 45, "Ge 4p": 1, "the rest": 2}, "shares_of_the_lowest_empty_state_percent": {"Pd 4d": 49, "O 2p": 35, "Ge 4p": 5, "the rest": 11}}, "structure": {"cell": {"a": 6.592, "b": 7.653, "c": 7.7, "alpha": 115.17, "beta": 108.62, "gamma": 98.67}, "sites": [["Cs", "2i", 0.1759, 0.7765, 0.4037], ["Cs", "2i", 0.4514, 0.729, 0.959], ["Pd", "1a", 0, 0, 0], ["Ge", "2i", 0.2812, 0.2766, 0.4217], ["O", "1h", 0.5, 0.5, 0.5], ["O", "2i", 0.0156, 0.2615, 0.2499], ["O", "2i", 0.299, 0.2663, 0.6439], ["O", "2i", 0.3126, 0.0623, 0.2271]], "relaxed_in": "r²SCAN", "starting_structure": "a guess, made by putting other elements into another crystal's structure, and relaxing or resizing it with learned potentials"}, "ground_state": {"method": "r²SCAN", "program": "our DFT code", "energy_above_hull_meV_per_atom": 0, "magnetic_order": "none"}, "notes_on_the_results": {"notes": ["The highest energy at which Cs 5p holds most of the states is −6.98 eV, and the next band begins 0.60 eV above that."]}, "run_times": {"this_property": ["Our DFT code, r²SCAN single point with density of states (14 atoms, 80 k-points, 810-point k-mesh for the density of states): 35 s on 16 vCPUs (AMD EPYC)."]}}